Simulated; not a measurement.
{"subject": "a clean grain boundary", "material": "TaN (WC type)", "boundary": "(31-42) twin boundary", "method": "Plane-wave PAW DFT in our DFT code, at 0 K, without vibrations or spin–orbit coupling. The cell is a periodic bicrystal of 76 atoms, with two equivalent boundaries about 13 Å apart. r²SCAN relaxed its atoms (to 0.01 eV/Å, from a shaken start in place of the program's test for saddles) and its third vector, with the other two held at r²SCAN's bulk lattice. The boundary's energy is the bicrystal's excess over the perfect crystal, on the same k-points in the plane. The work of separation is the energy to part one boundary into two faces in the same repeat, so it has no plastic work and no larger reconstruction. The faces are as the cut leaves them, and may keep part of the boundary. r²SCAN relaxed the faces on a coarser mesh, and their energy is on the bicrystal's. The values in PBEsol and RPBE are single points on r²SCAN's structures, scaled evenly to each method's own bulk volume. The bicrystal's mesh has 98 k-points, a Gaussian smearing of 0.15 eV is extrapolated to none, and the smooth cutoff's middle is 510 eV in r²SCAN, 480 eV in PBEsol and 480 eV in RPBE. The search for lower electronic states was on for these energies.", "search": "Potentials only proposed the structures. 1,615 trials, many with annealing, varied the grains' slide and the boundary's number of atoms, in repeats of up to 2 coincidence cells, at the crystal's own composition. Most ran on the learned potential NEP89, and the learned potential PET-MAD ranked the best. The first two searches, which were independent, ended on the same energy. r²SCAN relaxed 5 candidates, and this is the lowest that ended soundly, or the simplest within 0.003 J/m² plus 0.7% of it. The cut is the weakest that the potential found among 51 flat and wavy ones, with the two weakest compared in r²SCAN.", "lab_check": "Our energies of conducting compounds' boundaries have no lab check, as we found no usable measurement.", "our_tests": "These are of samples from all our crystals. Of 62 boundaries searched again, about three times as long and from other seeds, 4 fell by 3 to 5% in energy and no other by over 1%. In 30, grains 1.7 times as thick changed the energy by 1.3% on average (at most 6.5%), and the excess volume by 0.03 Å (10% of its mean). Relaxing 13 again, with no symmetry and the program's own tolerances and test for saddles, left 12 within 0.5%, while one grain of the other transformed. On six, VASP's r²SCAN was within 3% of our DFT code's in the work of separation, and in the energy within 4%, or 0.003 J/m² for a twin of 0.02.", "doubts": ["Its work of separation is an upper bound, as a larger repeat or a further search may find a weaker cut.", "Some of these results are doubtful; see the notes after them."], "geometry": {"relation": "The upper grain is the lower one turned by 180° about the boundary's normal.", "disorientation_deg": 59, "lower_grain's_directions": {"x": "[1-10-1]"}, "r²SCAN_lattice_constants_A": [2.937, 2.937, 2.885], "in_series": ["twins by 180° about the boundary's normal"]}, "boundary_energy_J_m2": {"r²SCAN": 3.222, "PBEsol": 3.235, "RPBE": 2.699}, "work_of_separation_J_m2": {"r²SCAN": 3.81, "PBEsol": 4.06, "RPBE": 2.96}, "agreement": "The methods agree on the sign of the boundary's energy, and span 17% of r²SCAN's value. The methods agree on the sign of the work of separation, and span 29% of r²SCAN's value.", "r²SCAN_plain_faces": {"about": "r²SCAN relaxed the perfect crystal's slab, 14 Å thick or more and in its smallest repeat, at the flat cut on this plane that the potential found weakest. Where the grains' planes differ, it's the mean of their two slabs. The work to those faces is the work of that cleaving less the boundary's energy.", "work_of_cleaving_the_perfect_crystal_J_m2": 6.74, "work_of_separation_to_those_faces_J_m2": 3.52}, "r²SCAN_form": {"about": "A bond joins unlike atoms within 2.78 Å, so any between like atoms go uncounted. An atom is disturbed if its nearest shells, of twelve or more atoms, lie, as a root mean square, over a tenth of the shortest bond from their places in either grain. A hole's radius is the distance from its middle to the nearest nucleus. Counts are for one boundary.", "excess_volume_A3_per_A2": 0.65, "repeat_in_coincidence_cells": 1, "repeat's_area_A2": 34.0, "the_boundary's_plane_is": "no mirror or glide plane", "disturbed_atoms_per_nm2": 58.8, "net_bonds_missing_per_nm2": 26.5, "bonds_cut_in_separation_per_nm2": 23.5, "shortest_distances_A": {"bicrystal": {"N–N": 2.68, "N–Ta": 1.94, "Ta–Ta": 2.68}, "bulk": {"N–N": 2.88, "N–Ta": 2.23, "Ta–Ta": 2.88}}, "roomiest_hole's_radius_A": {"bicrystal": 2.12, "bulk": 1.84}}, "r²SCAN_sites": {"about": "The 12 most disturbed of the boundary's unlike sites, and then the bulk's.", "columns": ["element", "height_over_the_boundary_A", "in_each_repeat", "bonds", "shortest_bond_A", "mean_bond_A", "voronoi_volume_A3", "bader_charge_e"], "rows": [["Ta", -0.03, 1, 3, 2.02, 2.15, 14.9, 1.2], ["Ta", -0.01, 1, 3, 1.94, 2.06, 14.8, 1.27], ["N", 0.51, 1, 5, 2.01, 2.23, 12.2, -1.67], ["Ta", -0.31, 1, 5, 2.1, 2.24, 12.7, 1.64], ["N", -0.88, 1, 4, 1.94, 2.06, 11.6, -1.64], ["N", 1.21, 1, 5, 2.02, 2.16, 11.2, -1.74], ["N", -1.47, 1, 5, 2.11, 2.15, 11.7, -1.74], ["Ta", 1.53, 1, 5, 2.01, 2.19, 12.3, 1.68], ["N", 1.89, 1, 5, 2.13, 2.17, 11.5, -1.68], ["Ta", -2.34, 1, 5, 2.19, 2.21, 11.6, 1.43], ["Ta", -1.56, 1, 6, 2.11, 2.22, 11.4, 1.91], ["N", -2.0, 1, 6, 2.17, 2.28, 11.6, -1.68], ["Ta", "bulk", null, 6, 2.23, 2.23, 10.8, 1.66], ["N", "bulk", null, 6, 2.23, 2.23, 10.8, -1.66]]}, "r²SCAN_other_forms": [{"repeat_in_coincidence_cells": 1, "boundary_energy_J_m2": 3.248, "excess_volume_A3_per_A2": 0.61}, {"repeat_in_coincidence_cells": 1, "boundary_energy_J_m2": 3.576, "excess_volume_A3_per_A2": 0.6}], "r²SCAN_structure": {"about": "The relaxed bicrystal, in Cartesian Å. One boundary lies at z = 12.69, and the other at about 0.", "cell": [[5.847, 0.0, 0.0], [2.846, 5.814, 0.0], [0.0, 0.0, 25.386]], "atoms": ["N 2.94 2.22 0.51", "N 6.13 4.16 1.21", "Ta 3.46 0.56 1.53", "N 1.32 0.29 1.89", "Ta 1.21 2.40 2.23", "N 4.91 1.93 2.53", "Ta 4.81 4.17 2.81", "N 2.67 3.76 3.15", "Ta 5.67 0.16 3.44", "N 6.32 5.62 3.65", "Ta 3.45 2.00 4.11", "N 1.26 1.65 4.34", "Ta 7.08 3.83 4.74", "N 4.89 3.47 4.95", "Ta 4.87 5.65 5.36", "N 2.68 5.29 5.58", "Ta 5.66 1.66 6.01", "N 3.48 1.30 6.21", "Ta 3.45 3.49 6.65", "N 7.11 3.13 6.86", "Ta 7.09 5.31 7.28", "N 4.90 4.95 7.48", "Ta 2.03 1.31 7.89", "N 5.69 0.97 8.13", "Ta 5.66 3.16 8.57", "N 3.49 2.79 8.73", "Ta 3.45 5.00 9.21", "N 7.09 4.65 9.41", "Ta 4.23 1.00 9.83", "N 2.10 0.64 9.90", "Ta 2.01 2.80 10.35", "N 5.68 2.53 10.69", "Ta 5.53 4.66 11.13", "N 3.48 4.18 11.22", "N 3.96 0.39 11.82", "Ta 3.96 2.41 12.39", "Ta 0.98 1.92 12.67", "Ta 8.31 5.34 12.68", "N 5.75 3.59 13.20", "N 2.56 1.66 13.91", "Ta 5.23 5.25 14.22", "N 7.37 5.52 14.59", "Ta 7.48 3.42 14.92", "N 3.79 3.88 15.22", "Ta 3.88 1.65 15.51", "N 6.02 2.05 15.84", "Ta 3.02 5.66 16.13", "N 2.38 0.20 16.35", "Ta 5.25 3.81 16.81", "N 7.43 4.16 17.03", "Ta 1.61 1.99 17.43", "N 3.80 2.35 17.64", "Ta 3.83 0.17 18.06", "N 6.01 0.52 18.28", "Ta 3.03 4.15 18.70", "N 5.21 4.51 18.91", "Ta 5.24 2.32 19.35", "N 1.59 2.68 19.55", "Ta 1.61 0.50 19.98", "N 3.80 0.87 20.17", "Ta 6.66 4.50 20.58", "N 3.01 4.85 20.83", "Ta 3.04 2.65 21.26", "N 5.20 3.03 21.42", "Ta 5.24 0.82 21.91", "N 1.60 1.17 22.11", "Ta 4.46 4.82 22.53", "N 6.59 5.18 22.60", "Ta 6.68 3.01 23.05", "N 3.02 3.28 23.39", "Ta 3.16 1.16 23.83", "N 5.22 1.63 23.92", "N 4.74 5.42 24.51", "Ta 4.73 3.41 25.08", "Ta 7.71 3.90 25.36", "Ta 0.39 0.47 25.37"]}, "notes_on_the_results": {"doubts": ["Few or none of the search's random starts led straight to this form, so a lower one may well exist.", "On the final mesh the cleaved cell has a force of 0.2 eV/Å left.", "In r²SCAN the cleaved cell is spin-polarised."]}, "run_times": ["search for the boundary's low forms, on the learned potential NEP89 (in LAMMPS) and the learned potential PET-MAD, 2 runs: 795 to 820 s each on 16 vCPUs (AMD EPYC).", "r²SCAN relaxation of the bulk, in our DFT code (2 atoms): 33 s on 16 vCPUs (AMD EPYC).", "r²SCAN relaxation of one form of the boundary, with single points of it and of the perfect crystal, in our DFT code, 5 runs (76 to 80 atoms): 1,165 to 1,839 s each on 16 vCPUs (AMD EPYC, Intel Xeon).", "r²SCAN single points of the bicrystal and the perfect crystal, in our DFT code (76 atoms): 3,671 s on 16 vCPUs (Intel Xeon).", "search for the weakest cut, on the learned potential PET-MAD (76 atoms): 60 s on 16 vCPUs (Intel Xeon).", "r²SCAN relaxation and single point of the cleaved cell, in our DFT code, in which at least one calculation stopped for want of memory, 2 runs (76 atoms): 1,394 to 1,409 s each on 16 vCPUs (AMD EPYC 9755, Intel Xeon).", "r²SCAN relaxation and single point of the cleaved cell, in our DFT code, 3 runs (46 to 76 atoms): 140 to 197 s each on one H100.", "PBEsol relaxation of the bulk, in our DFT code (2 atoms): 27 s on 16 vCPUs (AMD EPYC).", "PBEsol single points of the bicrystal and the perfect crystal, in our DFT code (76 atoms): 32 s on one H100.", "PBEsol single point of the cleaved cell, in our DFT code (76 atoms): 32 s on one H100.", "RPBE relaxation of the bulk, in our DFT code (2 atoms): 26 s on 16 vCPUs (AMD EPYC).", "RPBE single points of the bicrystal and the perfect crystal, in our DFT code (76 atoms): 33 s on one H100.", "RPBE single point of the cleaved cell, in our DFT code (76 atoms): 42 s on one H100.", "r²SCAN single points of the bicrystal and the perfect crystal, in our DFT code, 2 runs (76 atoms): 59 to 71 s each on one H100.", "search for the perfect crystal's weakest flat cut, on the learned potential PET-MAD (46 atoms): 31 s on 8 vCPUs (AMD EPYC)."]}